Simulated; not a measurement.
{"formula": "Y2Au3Sn", "space_group": "Pmm2", "property": "orbital make-up of the electronic states", "method": {"name": "r²SCAN, with Löwdin's projections of the states", "program": "our DFT code", "known_error": "In our tests on 61 crystals, our DFT code and VASP agreed within 0.05 eV on a centre and 1 point on a share nine times in ten, but another choice of orbitals often changes a share by 10 to 60% of itself, and typically moves a centre by 0.1 eV, or by 0.3 for an early metal's d and 0.7 for a metal's p."}, "notes": ["Our DFT code projects the states on free atoms' orbitals, made orthogonal by Löwdin's method, and our own script averages over energy, so counts and shares are approximate.", "A shell's centre is the mean energy of the middle 80% of its filled states, over all its element's atoms, and its marks are the means around their 10% and 90% points. Its count includes its share of the bonds, so a formally empty shell has one too.", "Energies are from the Fermi level, and states are counted down to −12 eV, or −17 for Y 4d, Sn 5s and Sn 5p. A shell may have gaps between its marks, so its centre is a mean and needn't be a level. Weight in a distant band can pull a mark far out, and the centre too.", "Densities of states are of both spins, and are converged to about 5%, except beside narrow peaks and in dips. Those at the Fermi level are averaged over about 0.1 eV, so beside a steep edge they take in its tail.", "The rest of the states lies in shells that aren't named, such as most elements' outer s, or in no orbital, as between the atoms. Most metals' empty p shells aren't projected on, so their neighbours' counts and shares take in part of that weight.", "The d shell of Y is wide enough to take in part of the neighbours' states, so its weight in the filled states and at the Fermi level can be too high.", "These states are calculated without spin–orbit coupling, which would split Au 5d and Sn 5p."], "values": {"filled_shells": {"Y 4d": {"electrons_per_atom": 2.1, "centre_eV": -2.79, "lower_mark_eV": -6.5, "upper_mark_eV": -0.4}, "Au 5d": {"electrons_per_atom": 9.6, "centre_eV": -4.99, "lower_mark_eV": -6.2, "upper_mark_eV": -3.5}, "Sn 5s": {"electrons_per_atom": 1.4, "centre_eV": -7.95, "lower_mark_eV": -9.7, "upper_mark_eV": -2.9}, "Sn 5p": {"electrons_per_atom": 3.1, "centre_eV": -3.05, "lower_mark_eV": -6.2, "upper_mark_eV": -0.8}}, "states_at_the_fermi_level_per_eV_per_atom": 0.43, "mean_states_per_eV_per_atom_in_ranges_from_the_fermi_level": {"−1.5 to 0 eV": 0.44, "−0.3 to 0 eV": 0.39, "0 to 0.3 eV": 0.51, "0 to 1.5 eV": 0.52}, "shares_at_the_fermi_level_percent": {"Y 4d": 56, "Sn 5p": 11, "Au 5d": 6, "Sn 5s": 1, "the rest": 25}, "states_at_the_fermi_level_per_eV_per_atom_of_its_element": {"Y 4d": 0.73, "Au 5d": 0.055, "Sn 5s": 0.028, "Sn 5p": 0.29}}, "structure": {"cell": {"a": 3.519, "b": 4.631, "c": 8.266}, "sites": [["Y", "1a", 0, 0, 0], ["Y", "1b", 0, 0.5, 0.4538], ["Au", "1c", 0.5, 0, 0.3114], ["Au", "1c", 0.5, 0, 0.6398], ["Au", "1d", 0.5, 0.5, 0.1353], ["Sn", "1d", 0.5, 0.5, 0.8043]], "relaxed_in": "r²SCAN", "starting_structure": "a guess, made by putting other elements into a known structure and scaling its cell"}, "ground_state": {"method": "r²SCAN", "program": "our DFT code", "energy_above_hull_meV_per_atom": 88, "magnetic_order": "none"}, "notes_on_the_results": {"notes": ["Within 1.5 eV of the Fermi level the density of states, per eV and atom and averaged over about 0.1 eV, is highest (0.66) at +1.10 eV. Within 1.5 eV of the Fermi level it is lowest (0.34) at −0.40 eV."]}, "run_times": {"this_property": ["Our DFT code, r²SCAN single point with density of states (6 atoms, 400 k-points, 2,128-point k-mesh for the density of states): 32 s on 16 vCPUs (AMD EPYC)."]}}